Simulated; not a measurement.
{"material": "Pm-3m TiIr₃(100) on Cmce Ba₂PdF₆(100)", "family": "metals on semiconductors and insulators", "design": {"substrate": "Ba2PdF6", "film": "TiIr3", "fit": 1}, "method": "One abrupt interface between two stoichiometric slabs in vacuum, at 0 K, with the film strained to the substrate. Indices are on the axes of each space group's standard setting. Each crystal was relaxed beforehand in r²SCAN+rVV10 in VASP. The learned potential PET-MAD ranked its faces and endings, and with D3 chose the arrangement, and but for magnetic metals and some other magnets set the film's thinning and inner displacements and each slab's far face, which DFT holds as they are. r²SCAN+rVV10 in our DFT code (PAW, 480 eV, dipole correction) relaxed up to 6 Å on each side of the interface, and the same atoms of each slab alone, for up to three pairs of endings. The values are those of the pair with the highest work of separation less the cost of its two cuts, which is the potential's less what the bare slabs gain in DFT. Band edges are those of the unstrained bulk crystals in HSE06, plus any spin–orbit shift from r²SCAN in VASP, lined up by the atoms' potentials in each slab's middle, and followed to the interface along any field there.", "check_against_measurements": {"summary": "The barriers were compared with published measurements on 249 pairs, whatever face was measured and with a pair's two barriers related by its measured gap, and were 0.45 eV off for electrons and 0.53 for holes (root mean square), with the largest misses on wide gaps. Their differences between two substrates under one metal beat predicting none, though for electrons only narrowly without the gaps of over 5 eV, but those between two metals on one substrate didn't: they were 0.44 eV off against 0.38, though 70% of those measured at 0.2 eV or more had the right sign. The works were compared with those of 62 pairs, mostly from liquid drops on ceramics or glass and then raised by 28% (the median by which the solid metals' calculated surface energies exceed their liquids' measured surface tensions), and were 0.76 J/m² too high on average, most of all on nitrides, SiC and diamond, and their differences were worse than predicting none (1.04 against 0.54 J/m²). The dipole is unchecked. Where two metals' barriers were calculated to differ by 0.65 eV or more, the measured difference was typically a third of that, so a ranking of metals is the calculation's, and may not hold in real contacts. The 25 electron barriers that were calculated at 0.6 eV or less, with 1.5 eV or more for holes, were 0.5 eV too low on average. About a fifth of the library was added after this comparison: most of its magnets, ordered alloys and semimetals, every crystal of over 24 atoms, and those with Pr, Nd or a noble gas. Eleven electron barriers with those metals, seven of them Cr's, were then 0.77 eV off, or 0.43 without Cr on BN, which was 2.2 eV too low. Three more were stopped unfinished.", "properties": {"electron barrier": {"bar": "missed, with an error in a change of substrate of 0.63 eV, against a bar of 0.40 and 1.31 for predicting no change", "least_change_taken_as_resolved": "0.65 eV"}, "hole barrier": {"bar": "missed, with an error in a change of substrate of 0.80 eV, against a bar of 0.40 and 1.71 for predicting no change", "least_change_taken_as_resolved": "0.8 eV"}}, "failed": {"a barrier's change between two metals on one substrate": "an error of 0.44 eV, against a bar of 0.40 and 0.38 for predicting no change", "work of separation": "an error in a change of 1.04 J/m², against a bar of 0.45 and 0.54 for predicting no change"}}, "known_limit": "Against measurements of liquid metals on crystals with a gap, this method's works of separation did worse than predicting no change. They are those of ideal, clean faces, and can be many times the measured ones, above all on diamond, SiC and nitrides. Our DFT code often warns that a k-mesh, which is shifted off Γ, lacks the crystal's symmetry. For 107 bulk crystals with that warning, the HSE06 gaps were within 0.1 eV of VASP's. Its effect on the slabs is untested.", "warnings": ["Nothing tests how far the two crystals would react in time, or whether this interface could be grown. Other faces, endings or oxygen contents can give very different values."], "caution": "Some of these results are doubtful; see the notes after them.", "substrate": {"formula": "Ba2PdF6", "space_group": "Cmce", "lattice_lengths_A": [17.05, 6.141, 6.14], "face": "(100)", "cells_in_the_ending": 1, "outer_planes_before_relaxing": "F₂, Ba₂ at 1.5 Å, F₄ at 2.9 Å (the cut goes through a plane of F₄, and leaves it partly filled, with F₂)", "on_the_relaxed_bare_face": "each element's outermost atom lies at a depth of 0.0 Å for F, 1.1 Å for Ba and 3.9 Å for Pd", "hse06_gap_eV": 4.02, "r2scan_rvv10_gap_without_spin_orbit_coupling_eV": 2.19, "spin_orbit_coupling_included": true, "bare_ionisation_energy_eV": 7.71, "bare_electron_affinity_eV": 3.68}, "film": {"formula": "TiIr3", "space_group": "Pm-3m", "lattice_lengths_A": [3.841, 3.841, 3.841], "face": "(100)", "cells_in_the_ending": 1, "outer_planes_before_relaxing": "TiIr, Ir₂ at 1.9 Å", "on_the_relaxed_bare_face": "each element's outermost atom lies at a depth of 0.0 Å for Ir and 0.1 Å for Ti", "note": "The lattice lengths are the unstrained crystal's, and the bare levels the strained film's.", "bare_work_function_eV": 5.07}, "fit": "5 cells of TiIr₃(100) on 2 of Ba₂PdF₆(100), with [02-1] along [01-1], in 75.4 Å² and 168 atoms; the film is strained by +1.1% and +1.1% in the plane and −0.9% along its normal", "values": {"electron_barrier_eV": 1.06, "hole_barrier_eV": 2.97, "work_of_separation_J_per_m2": 1.48, "shortest_distance_across_A": 1.94, "interface_dipole_eV": 0.33}, "standard_errors": {}, "definitions": {"electron_barrier_eV": "The substrate's conduction edge less the Fermi level.", "hole_barrier_eV": "The Fermi level less the substrate's valence edge.", "work_of_separation_J_per_m2": "The energy to part the interface into two relaxed slabs, with the film still strained.", "shortest_distance_across_A": "The shortest distance between an atom of the substrate and one of the film.", "interface_dipole_eV": "How far joining raises the film's levels against the substrate's, from where a common vacuum level puts them."}, "search": ["the learned potential PET-MAD, with D3's dispersion, relaxed 32 placings of 2 pairs of endings, and has a work of separation of 1.70 J/m² for this one", "Ba₂PdF₆ ends, before relaxing and in one cell of its face, in F₂, Ba₂ at 1.5 Å, F₄ at 2.9 Å (the cut goes through a plane of F₄, and leaves it partly filled, with F₂)", "TiIr₃ ends, before relaxing and in one cell of its face, in TiIr, Ir₂ at 1.9 Å"], "other_endings": ["in the same DFT with TiIr₃ ending in Ir₂, TiIr at 1.9 Å, which ranks 0.61 J/m² behind: electron barrier 0.94 eV, hole barrier 3.09 eV, dipole +0.54 eV and work of separation 0.92 J/m², with a bare work function of 5.16 eV for TiIr₃ and Ir–F nearest across (its joined cell's furthest atom, of F, moved 0.95 Å; less sure, for a field in a slab)"], "bonding": "shortest distance across 1.94 Å (Ti–F, the film's atom first); contacts within 1.17 times their covalent radii and 0.7 Å of both atoms' shortest: Ti–F 5.3 per nm² at 1.94–1.96 Å, Ir–Ba 8.0 per nm² at 3.30–4.06 Å, Ti–Ba 1.3 per nm² at 3.65 Å", "structure": {"cell_A": [[6.14, 6.141, 0.0], [-6.14, 6.141, 0.0], [0.0, 0.0, 50.4]], "symbols": "F F Ba Ba F F F F Pd Pd F F F F Ba Ba F F F F Ba Ba F F F F Pd Pd F F F F Ba Ba F F F F Ba Ba F F F F Pd Pd F F F F Ba Ba F F F F Ba Ba F F F F Pd Pd F F F F Ba Ba F F F F Ba Ba F F F F Pd Pd F F F F Ba Ba F F F F Ba Ba F F F F Pd Pd F F F F Ba Ba F F Ir Ir Ti Ir Ir Ir Ti Ir Ir Ir Ti Ir Ir Ir Ti Ir Ir Ir Ti Ir Ir Ir Ti Ir Ir Ir Ti Ir Ir Ir Ti Ir Ir Ir Ti Ir Ir Ir Ti Ir Ir Ir Ti Ir Ir Ir Ti Ir Ir Ir Ti Ir Ir Ir Ti Ir Ir Ir Ti Ir", "substrate_atoms": 108, "positions_from_the_learned_potential_A": [[-1.48, 10.79, 7.08], [-4.65, 7.63, 7.07], [-3.07, 6.14, 8.29], [0.01, 3.07, 8.29], [-2.07, 10.2, 9.7], [-1.0, 7.14, 9.64], [-4.05, 8.22, 9.7], [1.0, 5.14, 9.63], [-3.07, 9.21, 11.08], [-6.14, 6.14, 11.05], [2.08, 2.09, 12.46], [0.99, 5.16, 12.46], [-2.08, 10.19, 12.46], [-0.99, 7.12, 12.46], [-3.07, 6.14, 13.79], [0.0, 3.07, 13.79], [-1.53, 7.71, 15.32], [-4.6, 7.64, 15.32], [1.53, 4.57, 15.32], [4.6, 4.64, 15.32], [-3.07, 9.21, 16.85], [0.0, 0.0, 16.85], [-2.08, 7.12, 18.18], [-0.99, 10.19, 18.18], [2.08, 5.16, 18.18], [0.99, 2.09, 18.18], [-3.07, 6.14, 19.58], [0.0, 3.07, 19.58], [2.08, 5.16, 20.99], [0.99, 2.09, 20.99], [-2.08, 7.12, 20.99], [-0.99, 10.19, 20.99], [-3.07, 9.21, 22.32], [0.0, 0.0, 22.32], [4.6, 4.64, 23.85], [1.53, 4.57, 23.85], [-4.6, 7.64, 23.85], [-1.53, 7.71, 23.85], [-3.07, 6.14, 25.38], [0.0, 3.07, 25.38], [4.15, 4.19, 26.85], [-1.12, 7.13, 26.84], [-3.92, 8.34, 26.64], [0.95, 5.28, 26.64], [-3.01, 9.25, 28.12], [-6.06, 6.16, 28.11], [-4.02, 8.11, 29.42], [1.38, 5.45, 29.4], [3.99, 4.07, 29.67], [-0.98, 6.97, 29.68], [3.6, 6.46, 30.58], [0.38, 3.44, 30.63], [-0.32, 1.14, 31.91], [-2.68, 8.36, 31.93], [-1.48, 4.65, 7.08], [1.49, 7.63, 7.07], [3.07, 6.14, 8.29], [0.01, 9.21, 8.29], [-2.07, 4.06, 9.7], [5.14, 7.14, 9.64], [2.09, 8.22, 9.7], [-5.14, 5.14, 9.63], [-3.07, 3.07, 11.08], [0.0, 6.14, 11.05], [2.08, 8.23, 12.46], [-5.15, 5.16, 12.46], [-2.08, 4.05, 12.46], [5.15, 7.12, 12.46], [3.07, 6.14, 13.79], [-0.0, 9.21, 13.79], [-1.53, 1.57, 15.32], [1.53, 7.64, 15.32], [1.53, 10.71, 15.32], [-1.53, 4.64, 15.32], [3.07, 9.21, 16.85], [-0.0, 6.14, 16.85], [4.06, 7.12, 18.18], [-0.99, 4.05, 18.18], [-4.06, 5.16, 18.18], [0.99, 8.23, 18.18], [3.07, 6.14, 19.58], [-0.0, 9.21, 19.58], [-4.06, 5.16, 20.99], [0.99, 8.23, 20.99], [4.06, 7.12, 20.99], [-0.99, 4.05, 20.99], [3.07, 9.21, 22.32], [-0.0, 6.14, 22.32], [-1.53, 4.64, 23.85], [1.53, 10.71, 23.85], [1.53, 7.64, 23.85], [-1.53, 1.57, 23.85], [3.07, 6.14, 25.38], [-0.0, 9.21, 25.38], [-2.08, 4.0, 26.76], [-0.67, 0.8, 26.48], [2.06, 8.21, 26.84], [1.08, 11.04, 26.98], [-3.07, 3.09, 28.2], [0.05, 6.21, 28.12], [2.07, 8.39, 29.74], [0.64, 11.36, 29.84], [-2.0, 4.05, 29.58], [-0.75, 1.47, 29.18], [-3.23, 6.04, 30.72], [-0.2, 9.04, 30.83], [1.81, 5.37, 32.13], [-1.25, 4.93, 32.07], [-0.91, 2.86, 43.33], [4.01, 6.54, 43.33], [-0.29, 1.02, 41.54], [3.39, 8.38, 41.55], [-0.91, 2.86, 39.62], [4.0, 6.54, 39.62], [-0.29, 1.03, 37.77], [3.41, 8.37, 37.72], [-0.93, 2.84, 35.75], [4.01, 6.54, 35.77], [-0.32, 1.01, 33.83], [3.27, 8.37, 33.94], [-2.14, 6.55, 43.33], [-3.36, 4.09, 43.33], [-1.52, 4.7, 41.54], [-3.98, 5.92, 41.55], [-2.13, 6.54, 39.62], [-3.36, 4.08, 39.62], [-1.51, 4.7, 37.76], [-3.97, 5.94, 37.71], [-2.12, 6.55, 35.75], [-3.34, 4.09, 35.86], [-1.55, 4.7, 33.94], [-4.02, 5.87, 33.99], [1.55, 7.77, 43.33], [0.33, 5.31, 43.33], [2.17, 5.93, 41.54], [-0.29, 7.15, 41.55], [1.55, 7.77, 39.62], [0.32, 5.31, 39.62], [2.17, 5.91, 37.76], [-0.3, 7.13, 37.72], [1.56, 7.75, 35.88], [0.32, 5.32, 35.75], [2.18, 5.9, 33.95], [-0.22, 7.3, 33.98], [0.32, 11.46, 43.33], [-0.9, 9.0, 43.33], [0.94, 9.61, 41.54], [4.62, 4.7, 41.55], [0.32, 11.45, 39.62], [-0.91, 9.0, 39.62], [0.93, 9.61, 37.78], [4.6, 4.7, 37.72], [0.31, 11.48, 35.87], [-0.92, 8.99, 35.87], [0.96, 9.64, 34.18], [-1.42, 10.81, 33.97], [2.77, 4.09, 43.33], [1.55, 1.63, 43.33], [-2.75, 8.38, 41.54], [0.93, 3.47, 41.55], [2.78, 4.08, 39.62], [1.55, 1.63, 39.62], [-2.77, 8.38, 37.76], [0.93, 3.48, 37.69], [2.8, 4.07, 35.77], [1.54, 1.62, 35.8], [-2.75, 8.37, 33.86], [0.94, 3.4, 34.01]], "relaxed_positions_A": [[-1.48, 10.79, 7.08], [-4.65, 7.63, 7.07], [-3.07, 6.14, 8.29], [0.01, 3.07, 8.29], [-2.07, 10.2, 9.7], [-1.0, 7.14, 9.64], [-4.05, 8.22, 9.7], [1.0, 5.14, 9.63], [-3.07, 9.21, 11.08], [-6.14, 6.14, 11.05], [2.08, 2.09, 12.46], [0.99, 5.16, 12.46], [-2.08, 10.19, 12.46], [-0.99, 7.12, 12.46], [-3.07, 6.14, 13.79], [0.0, 3.07, 13.79], [-1.53, 7.71, 15.32], [-4.6, 7.64, 15.32], [1.53, 4.57, 15.32], [4.6, 4.64, 15.32], [-3.07, 9.21, 16.85], [0.0, 0.0, 16.85], [-2.08, 7.12, 18.18], [-0.99, 10.19, 18.18], [2.08, 5.16, 18.18], [0.99, 2.09, 18.18], [-3.07, 6.14, 19.58], [0.0, 3.07, 19.58], [2.08, 5.16, 20.99], [0.99, 2.09, 20.99], [-2.08, 7.12, 20.99], [-0.99, 10.19, 20.99], [-3.07, 9.21, 22.32], [0.0, 0.0, 22.32], [4.6, 4.64, 23.85], [1.53, 4.57, 23.85], [-4.6, 7.64, 23.85], [-1.53, 7.71, 23.85], [-3.07, 6.14, 25.38], [0.0, 3.07, 25.38], [4.15, 4.19, 26.81], [-1.13, 7.16, 26.8], [-3.93, 8.32, 26.61], [0.94, 5.29, 26.63], [-3.05, 9.27, 28.12], [-6.07, 6.15, 28.07], [-4.07, 8.14, 29.43], [1.33, 5.45, 29.43], [3.89, 4.17, 29.66], [-1.07, 6.97, 29.64], [3.5, 6.54, 30.6], [0.3, 3.43, 30.67], [-0.33, 1.08, 31.87], [-2.63, 8.32, 31.96], [-1.48, 4.65, 7.08], [1.49, 7.63, 7.07], [3.07, 6.14, 8.29], [0.01, 9.21, 8.29], [-2.07, 4.06, 9.7], [5.14, 7.14, 9.64], [2.09, 8.22, 9.7], [-5.14, 5.14, 9.63], [-3.07, 3.07, 11.08], [0.0, 6.14, 11.05], [2.08, 8.23, 12.46], [-5.15, 5.16, 12.46], [-2.08, 4.05, 12.46], [5.15, 7.12, 12.46], [3.07, 6.14, 13.79], [0.0, 9.21, 13.79], [-1.53, 1.57, 15.32], [1.53, 7.64, 15.32], [1.53, 10.71, 15.32], [-1.53, 4.64, 15.32], [3.07, 9.21, 16.85], [0.0, 6.14, 16.85], [4.06, 7.12, 18.18], [-0.99, 4.05, 18.18], [-4.06, 5.16, 18.18], [0.99, 8.23, 18.18], [3.07, 6.14, 19.58], [0.0, 9.21, 19.58], [-4.06, 5.16, 20.99], [0.99, 8.23, 20.99], [4.06, 7.12, 20.99], [-0.99, 4.05, 20.99], [3.07, 9.21, 22.32], [0.0, 6.14, 22.32], [-1.53, 4.64, 23.85], [1.53, 10.71, 23.85], [1.53, 7.64, 23.85], [-1.53, 1.57, 23.85], [3.07, 6.14, 25.38], [0.0, 9.21, 25.38], [-2.08, 4.0, 26.74], [-0.67, 0.78, 26.4], [2.04, 8.2, 26.8], [1.12, 11.04, 26.93], [-3.11, 3.1, 28.19], [0.02, 6.22, 28.12], [1.96, 8.41, 29.71], [0.61, 11.33, 29.78], [-2.05, 4.04, 29.63], [-0.82, 1.47, 29.13], [-3.3, 6.03, 30.76], [-0.3, 9.09, 30.77], [1.86, 5.2, 32.2], [-1.18, 5.14, 32.11], [-0.87, 2.84, 43.3], [4.05, 6.52, 43.3], [-0.25, 1.0, 41.51], [3.43, 8.36, 41.52], [-0.86, 2.84, 39.59], [4.05, 6.52, 39.59], [-0.25, 1.01, 37.73], [3.44, 8.36, 37.71], [-0.88, 2.82, 35.75], [4.06, 6.53, 35.74], [-0.28, 1.0, 33.82], [3.34, 8.36, 33.93], [-2.1, 6.53, 43.3], [-3.32, 4.07, 43.3], [-1.48, 4.68, 41.51], [-3.94, 5.9, 41.52], [-2.09, 6.52, 39.59], [-3.32, 4.06, 39.59], [-1.47, 4.68, 37.72], [-3.93, 5.92, 37.7], [-2.09, 6.53, 35.68], [-3.3, 4.06, 35.82], [-1.51, 4.66, 33.95], [-4.02, 5.84, 33.97], [1.59, 7.75, 43.3], [0.37, 5.29, 43.3], [2.21, 5.91, 41.51], [-0.25, 7.13, 41.52], [1.59, 7.75, 39.59], [0.36, 5.29, 39.59], [2.21, 5.9, 37.73], [-0.26, 7.12, 37.7], [1.6, 7.72, 35.85], [0.35, 5.3, 35.72], [2.21, 5.9, 33.99], [-0.15, 7.29, 33.94], [0.36, 11.44, 43.3], [-0.86, 8.98, 43.3], [0.98, 9.59, 41.51], [4.66, 4.68, 41.52], [0.36, 11.43, 39.59], [-0.86, 8.98, 39.59], [0.97, 9.59, 37.75], [4.65, 4.68, 37.7], [0.35, 11.45, 35.86], [-0.88, 8.97, 35.83], [1.0, 9.6, 34.14], [-1.35, 10.79, 33.96], [2.82, 4.07, 43.3], [1.6, 1.61, 43.3], [-2.7, 8.36, 41.51], [0.98, 3.45, 41.52], [2.82, 4.06, 39.59], [1.59, 1.61, 39.59], [-2.72, 8.35, 37.72], [0.98, 3.46, 37.69], [2.84, 4.07, 35.73], [1.6, 1.61, 35.77], [-2.7, 8.38, 33.9], [0.96, 3.38, 34.0]], "largest_force_eV_per_A": 0.043}, "notes_on_the_results": {"warnings": ["The slab of Ba₂PdF₆ carries a field, by which its levels are put 0.15 eV lower at the interface than in its middle. The values are less sure for that.", "Ba₂PdF₆'s bare levels, and so the dipole, are those of its partly filled plane, and may be far from a real surface's. So may the line-up, where the crystals hardly bond.", "The joined cell has rearranged, moving an atom of F in Ba₂PdF₆ by 2.7 Å, and another search could end elsewhere."]}, "run_times": ["structure search with the learned potential PET-MAD and D3 (168 atoms): 392 s on 16 vCPUs (AMD EPYC).", "r²SCAN+rVV10 potentials and edges of a bulk crystal in our DFT code (18 atoms): 8 s on 16 vCPUs (AMD EPYC).", "HSE06 band edges of a bulk crystal in our DFT code (18 atoms): 13 s on 16 vCPUs (AMD EPYC).", "r²SCAN+rVV10 relaxation of a slab in our DFT code, 5 runs (60 to 168 atoms): 53 to 815 s each on 16 vCPUs (AMD EPYC, Intel Xeon).", "r²SCAN+rVV10 single point of a slab in our DFT code, 2 runs (168 atoms): 289 to 389 s each on 60 vCPUs (Intel Xeon).", "r²SCAN+rVV10 single point of a slab in our DFT code, 3 runs (60 to 108 atoms): 26 to 202 s each on 16 vCPUs (AMD EPYC, Intel Xeon)."]}